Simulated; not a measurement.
{"series": "Single impacts of Ar at 25 eV on α-quartz SiO₂(0001) with 9.7 geminal silanols per nm², after 9.7 exchanges per nm² of OH for F, along the normal", "what_changes": "the aim", "about": "These values are gathered from the members' own records, and the series may have further members that aren't given here. A pair of members is compared in the methods that have both. The methods disagree on it if two put it in opposite orders, each by more than any stated margin, and it's otherwise too close to tell if one is within that margin. Signs are counted likewise. A percentage is null where the mean size is within the margin. Agreement between methods doesn't show that they're right.", "quantities": [{"quantity": "the share of its energy that the projectile takes away, in %", "methods_and_checks": ["Each value is from one trajectory of a neutral atom into a slab at rest, by Born–Oppenheimer dynamics in VASP in the functional that is named. It hasn't been checked against measurements. The periodic cells are small, which can change what leaves and the damage. Such cells were tested against much larger ones with Ar, on a learned potential. Where either cell lost an atom off its top, both lost as many in about 70%. The counts of broken bonds differed by 28% of their mean. Bonds are judged by distance."], "members": [{"member": "a point 0.1 Å from the highest Si atom", "note": "In r²SCAN: The Ar is reflected, and keeps 0.32 eV (1.3% of its energy). Nothing else leaves within 414 fs. No bond is left broken or new. Its own record lists a doubt.", "r²SCAN": 1.3}, {"member": "point 1 of an evenly scattered sequence", "note": "In r²SCAN: The Ar is reflected, and keeps 3.61 eV (14.4% of its energy). Nothing else leaves within 310 fs. No bond is left broken or new.", "r²SCAN": 14.4}]}, {"quantity": "the projectile's greatest depth beneath the host's highest atom, in Å", "methods_and_checks": ["Each value is from one trajectory of a neutral atom into a slab at rest, by Born–Oppenheimer dynamics in VASP in the functional that is named. It hasn't been checked against measurements."], "members": [{"member": "a point 0.1 Å from the highest Si atom", "note": "Its own record lists a doubt.", "r²SCAN": -1.29}, {"member": "point 1 of an evenly scattered sequence", "r²SCAN": 0.06}]}, {"quantity": "the greatest kinetic energy of any of the slab's atoms, in eV", "methods_and_checks": ["Each value is from one trajectory of a neutral atom into a slab at rest, by Born–Oppenheimer dynamics in VASP in the functional that is named. It hasn't been checked against measurements."], "members": [{"member": "a point 0.1 Å from the highest Si atom", "note": "Its own record lists a doubt.", "r²SCAN": 10.61}, {"member": "point 1 of an evenly scattered sequence", "r²SCAN": 6.47}]}, {"quantity": "the potential energy at the step with the greatest force on the projectile, in eV", "methods_and_checks": ["Single points in VASP on structures from one r²SCAN trajectory for each member, counted from the slab at rest and the projectile far away. All the methods share those structures, and what an impact leaves is partly chance, so their agreement doesn't make a jump between members a trend. No such energy has been checked against a measurement."], "members": [{"member": "a point 0.1 Å from the highest Si atom", "note": "Its own record lists a doubt.", "r²SCAN": 6.76, "r²SCAN+rVV10": 6.66, "PBEsol": 6.41, "RPBE": 7.13}, {"member": "point 1 of an evenly scattered sequence", "r²SCAN": 5.09, "r²SCAN+rVV10": 4.99, "PBEsol": 4.85, "RPBE": 5.47}], "agreement": {"margin": 0.2, "all methods": {"on_each_member's_sign": {"agree": 2, "disagree": 0}, "on_each_pair's_order": {"agree": 1, "disagree": 0}}, "r²SCAN+rVV10 against r²SCAN": {"on_each_member's_sign": {"agree": 2, "disagree": 0}, "on_each_pair's_order": {"agree": 1, "disagree": 0}, "mean_difference": -0.1, "mean_absolute_difference_as_percent_of_the_mean_size": 1.7, "mean_absolute_difference_in_changes_between_members_as_percent_of_their_mean_size": 0.0}, "PBEsol against r²SCAN": {"on_each_member's_sign": {"agree": 2, "disagree": 0}, "on_each_pair's_order": {"agree": 1, "disagree": 0}, "mean_difference": -0.295, "mean_absolute_difference_as_percent_of_the_mean_size": 5.0, "mean_absolute_difference_in_changes_between_members_as_percent_of_their_mean_size": 6.6}, "RPBE against r²SCAN": {"on_each_member's_sign": {"agree": 2, "disagree": 0}, "on_each_pair's_order": {"agree": 1, "disagree": 0}, "mean_difference": 0.375, "mean_absolute_difference_as_percent_of_the_mean_size": 6.3, "mean_absolute_difference_in_changes_between_members_as_percent_of_their_mean_size": 0.6}}}]}